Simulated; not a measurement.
{"material": "P3₁21 Se(10-10) on R-3m RbHoS₂(10-11)", "family": "junctions of semiconductors and insulators", "design": {"substrate": "RbHoS2", "film": "Se", "fit": 1}, "method": "One abrupt interface between two stoichiometric slabs in vacuum, at 0 K, with the film strained to the substrate. Indices are on the axes of each space group's standard setting. Each crystal was relaxed beforehand in r²SCAN+rVV10 in VASP. The learned potential PET-MAD ranked its faces and endings, and with D3 chose the arrangement, and but for magnetic metals and some other magnets set the film's thinning and inner displacements and each slab's far face, which DFT holds as they are. r²SCAN+rVV10 in our DFT code (PAW, 480 eV, dipole correction) relaxed up to 6 Å on each side of the interface, and the same atoms of each slab alone, for up to three pairs of endings. The values are those of the pair with the highest work of separation less the cost of its two cuts, which is the potential's less what the bare slabs gain in DFT. Band edges are those of the unstrained bulk crystals in HSE06, plus any spin–orbit shift from r²SCAN in VASP, lined up by the atoms' potentials in each slab's middle, and followed to the interface along any field there.", "check_against_measurements": {"summary": "The valence offsets were compared with published measurements on 103 pairs, whatever face was measured, and the conduction offsets on 40, many of them derived from measured gaps. They were 0.91 and 0.93 eV off (root mean square). Half of the valence offsets were within 0.38 eV, but 19 missed by over 1 eV, and the worst by 3.9 eV. Sorted afterwards, those with a face that is said to be made neutral by a partly filled plane, or with a warning of a field, did no better than predicting no change, and those with a gap of over 6 eV were about 1.2 eV off. The work and the dipole are unchecked. About a fifth of the library was added after this comparison: most of its magnets, ordered alloys and semimetals, every crystal of over 24 atoms, and those with Pr, Nd or a noble gas.", "properties": {"valence offset": {"bar": "missed, with a mean error in a change of 0.92 eV, against a bar of 0.35 and 1.76 for predicting no change", "least_change_taken_as_resolved": "0.95 eV"}, "conduction offset": {"bar": "missed, with a mean error in a change of 0.70 eV, against a bar of 0.35 and 1.42 for predicting no change", "least_change_taken_as_resolved": "0.95 eV"}}}, "known_limit": "Where our DFT code holds a lanthanide's 4f shell in the core, it uses pslibrary's PAW files with an added f projector. That projector was set by agreement with VASP, so a repeat in VASP isn't wholly independent.", "warnings": ["The 4f electrons of Ho are held in the core, as for a trivalent atom, by pslibrary's PAW files with an added f projector that was set by agreement with VASP.", "Nothing tests how far the two crystals would react in time, or whether this interface could be grown. Other faces, endings or oxygen contents can give very different values."], "caution": "Some of these results are doubtful; see the notes after them.", "substrate": {"formula": "RbHoS2", "space_group": "R-3m", "lattice_lengths_A": [4.022, 4.022, 22.815], "face": "(10-11)", "cells_in_the_ending": 2, "outer_planes_before_relaxing": "Rb, S₂ at 0.8 Å, Ho₂ at 1.7 Å, S₂ at 2.6 Å", "on_the_relaxed_bare_face": "each element's outermost atom lies at a depth of 0.0 Å for Rb, 1.0 Å for S and 2.1 Å for Ho", "hse06_gap_eV": 3.16, "r2scan_rvv10_gap_without_spin_orbit_coupling_eV": 2.62, "spin_orbit_coupling_included": true, "bare_ionisation_energy_eV": 4.75, "bare_electron_affinity_eV": 1.6}, "film": {"formula": "Se", "space_group": "P3_121", "lattice_lengths_A": [4.312, 4.312, 5.031], "face": "(10-10)", "cells_in_the_ending": 1, "outer_planes_before_relaxing": "Se, Se at 0.9 Å, Se at 1.7 Å", "note": "The lattice lengths are the unstrained crystal's, and the bare levels the strained film's.", "hse06_gap_eV": 1.57, "r2scan_rvv10_gap_without_spin_orbit_coupling_eV": 1.09, "spin_orbit_coupling_included": true, "bare_ionisation_energy_eV": 5.42, "bare_electron_affinity_eV": 3.85}, "fit": "6 cells of Se(10-10) on 4 of RbHoS₂(10-11), with [0001] along [2-31-1], in 123.8 Å² and 204 atoms; the film is strained by −1.8% and −3.2% in the plane and +3.2% along its normal", "values": {"valence_offset_eV": 0.24, "conduction_offset_eV": -1.35, "work_of_separation_J_per_m2": 0.26, "shortest_distance_across_A": 2.86, "interface_dipole_eV": 0.91, "alignment": "straddling (type I), with the lower conduction edge in Se and the higher valence edge in Se"}, "standard_errors": {}, "definitions": {"valence_offset_eV": "The film's valence edge less the substrate's.", "conduction_offset_eV": "The film's conduction edge less the substrate's.", "work_of_separation_J_per_m2": "The energy to part the interface into two relaxed slabs, with the film still strained.", "shortest_distance_across_A": "The shortest distance between an atom of the substrate and one of the film.", "interface_dipole_eV": "How far joining raises the film's levels against the substrate's, from where a common vacuum level puts them."}, "search": ["the learned potential PET-MAD, with D3's dispersion, relaxed 32 placings, and has a work of separation of 0.34 J/m² for this one", "RbHoS₂(10-11) is made neutral by a partly filled outer plane, and ends, before relaxing and in 2 cells of its face, in Rb, S₂ at 0.8 Å, Ho₂ at 1.7 Å, S₂ at 2.6 Å", "Se ends, before relaxing and in one cell of its face, in Se, Se at 0.9 Å, Se at 1.7 Å", "Se is chiral, and the search may have laid it in either hand", "the potential has no spin, and was given Y in place of Ho"], "other_endings": [], "bonding": "shortest distance across 2.86 Å (Se–S, the film's atom first); contacts within 1.17 times their covalent radii and 0.7 Å of both atoms' shortest: Se–Ho 0.8 per nm² at 3.08 Å, Se–Rb 7.3 per nm² at 3.34–3.90 Å", "structure": {"cell_A": [[-6.034, -7.693, 0.0], [10.056, -7.693, 0.0], [0.0, 0.0, 57.6]], "symbols": "Rb S S Ho Ho S S Rb Rb S S Ho Ho S S Rb Rb S S Ho Ho S S Rb Rb S S Ho Ho S S Rb Rb S S Ho Ho S S Rb Rb S S Ho Ho S S Rb Rb S S Ho Ho S S Rb Rb S S Ho Ho S S Rb Rb S S Ho Ho S S Rb Rb S S Ho Ho S S Rb Rb S S Ho Ho S S Rb Rb S S Ho Ho S S Rb Se Se Se Se Se Se Se Se Se Se Se Se Se Se Se Se Se Se Se Se Se Se Se Se Se Se Se Se Se Se Se Se Se Se Se Se Se Se Se Se Se Se Se Se Se Se Se Se Se Se Se Se Se Se Se Se Se Se Se Se Se Se Se Se Se Se Se Se Se Se Se Se Se Se Se Se Se Se Se Se Se Se Se Se Se Se Se Se Se Se Se Se Se Se Se Se Se Se Se Se Se Se Se Se Se Se Se Se", "substrate_atoms": 96, "positions_from_the_learned_potential_A": [[6.01, -10.58, 6.52], [8.01, -8.34, 7.54], [4.05, -8.28, 7.5], [4.01, -14.7, 8.61], [-2.0, -6.94, 8.66], [-4.04, -5.16, 9.33], [0.02, -5.22, 9.39], [-1.96, -2.73, 10.08], [3.97, -10.41, 10.05], [0.01, -0.22, 11.1], [6.02, -7.92, 11.11], [-4.02, -6.19, 11.94], [0.0, -6.21, 11.95], [-2.01, -4.59, 12.89], [4.02, -12.28, 12.89], [-0.0, -2.1, 13.69], [6.03, -9.8, 13.69], [-4.02, -7.31, 14.48], [-0.0, -7.31, 14.48], [-2.01, -5.69, 15.41], [4.02, -13.38, 15.41], [-0.0, -4.06, 16.34], [6.03, -11.76, 16.34], [4.02, -9.27, 17.13], [8.04, -9.27, 17.13], [-2.01, -6.78, 17.93], [4.02, -14.48, 17.93], [-0.0, -5.16, 18.85], [-4.02, -5.16, 18.85], [4.02, -11.23, 19.78], [-2.01, -3.54, 19.78], [6.03, -8.74, 20.57], [-0.0, -1.05, 20.57], [-0.0, -6.26, 21.37], [-4.02, -6.26, 21.37], [4.03, -12.33, 22.32], [-2.01, -4.64, 22.33], [6.04, -10.62, 23.18], [-0.02, -2.95, 23.18], [8.11, -8.16, 24.23], [3.97, -8.14, 24.26], [4.03, -13.35, 24.85], [-2.0, -5.69, 24.89], [6.03, -11.62, 25.65], [0.02, -3.89, 25.69], [-2.02, -2.6, 26.76], [4.05, -10.26, 26.74], [-2.08, -7.79, 27.6], [-2.04, -10.58, 6.52], [-0.03, -8.34, 7.54], [-3.99, -8.28, 7.5], [2.0, -7.01, 8.61], [6.04, -6.94, 8.66], [4.01, -5.16, 9.33], [2.03, -12.91, 9.39], [0.05, -10.42, 10.08], [1.96, -2.71, 10.05], [2.02, -7.91, 11.1], [-2.02, -7.92, 11.11], [4.02, -6.19, 11.94], [8.05, -6.21, 11.95], [-0.0, -12.28, 12.89], [2.01, -4.59, 12.89], [2.01, -9.8, 13.69], [-2.01, -9.8, 13.69], [4.02, -7.31, 14.48], [8.04, -7.31, 14.48], [6.03, -5.69, 15.41], [2.01, -5.69, 15.41], [2.01, -11.76, 16.34], [4.02, -4.06, 16.34], [2.01, -1.58, 17.13], [-0.0, -9.27, 17.13], [6.03, -6.78, 17.93], [2.01, -6.78, 17.93], [2.01, -12.85, 18.85], [4.02, -5.16, 18.85], [2.01, -3.54, 19.78], [-0.0, -11.23, 19.78], [-2.01, -8.74, 20.57], [2.01, -8.74, 20.57], [8.04, -6.26, 21.37], [4.02, -6.26, 21.37], [2.01, -4.63, 22.33], [6.03, -4.65, 22.34], [-2.0, -10.64, 23.15], [2.02, -10.64, 23.17], [0.04, -8.12, 24.12], [-4.06, -8.13, 24.11], [1.99, -5.65, 24.87], [6.05, -5.68, 24.94], [3.98, -3.92, 25.67], [2.06, -11.59, 25.66], [0.02, -10.13, 26.55], [2.02, -2.43, 26.58], [6.17, -7.85, 27.69], [-2.04, -8.94, 51.08], [0.12, -8.51, 50.27], [-0.04, -6.33, 49.34], [-0.32, -10.04, 47.08], [-1.51, -7.06, 46.22], [1.66, -7.43, 45.34], [-2.02, -8.73, 43.23], [0.16, -8.34, 42.37], [-0.01, -6.15, 41.48], [-0.35, -10.01, 39.37], [-1.51, -7.06, 38.51], [1.66, -7.43, 37.63], [-2.02, -8.73, 35.52], [0.11, -8.31, 34.56], [0.01, -6.11, 33.75], [-0.98, -10.23, 30.04], [-1.64, -6.73, 30.8], [1.38, -7.88, 28.28], [0.98, -5.1, 51.08], [3.13, -4.66, 50.27], [2.98, -2.49, 49.34], [2.69, -6.2, 47.08], [1.5, -3.21, 46.22], [4.68, -3.58, 45.34], [0.99, -4.88, 43.23], [3.18, -4.49, 42.37], [3.0, -2.3, 41.48], [2.67, -6.16, 39.37], [1.5, -3.21, 38.51], [4.68, -3.58, 37.63], [0.99, -4.88, 35.52], [3.14, -4.49, 34.57], [-3.0, -9.99, 33.75], [1.79, -5.99, 29.62], [1.3, -2.7, 29.91], [5.01, -4.41, 28.53], [4.67, -14.07, 51.08], [-3.24, -5.94, 50.27], [6.67, -11.46, 49.34], [-3.68, -7.48, 47.08], [5.19, -12.19, 46.22], [-1.69, -4.86, 45.34], [4.68, -13.86, 43.23], [-3.19, -5.77, 42.37], [6.69, -11.27, 41.48], [-3.7, -7.44, 39.37], [5.19, -12.19, 38.51], [-1.69, -4.86, 37.63], [4.68, -13.86, 35.52], [-3.19, -5.78, 34.65], [6.73, -11.28, 33.76], [-3.82, -7.16, 31.61], [4.99, -11.88, 30.6], [-1.68, -4.6, 29.78], [7.68, -10.22, 51.08], [-0.22, -2.1, 50.27], [9.69, -7.62, 49.34], [-0.66, -3.63, 47.08], [8.21, -8.34, 46.22], [1.33, -1.02, 45.34], [7.7, -10.01, 43.23], [-0.17, -1.93, 42.37], [9.71, -7.43, 41.48], [-0.68, -3.6, 39.37], [8.21, -8.34, 38.51], [1.33, -1.02, 37.63], [7.7, -10.01, 35.52], [-0.19, -1.92, 34.65], [3.66, -15.1, 33.78], [-0.45, -3.32, 31.36], [7.97, -8.1, 30.79], [-4.95, -8.06, 29.73], [1.31, -11.51, 51.08], [3.47, -11.07, 50.27], [3.32, -8.9, 49.34], [3.03, -12.61, 47.08], [1.84, -9.62, 46.22], [5.01, -9.99, 45.34], [1.33, -11.29, 43.23], [3.52, -10.9, 42.37], [3.34, -8.71, 41.48], [3.01, -12.57, 39.37], [1.84, -9.62, 38.51], [5.01, -9.99, 37.63], [1.33, -11.29, 35.52], [3.5, -10.88, 34.67], [3.31, -8.68, 33.8], [2.98, -12.34, 31.74], [1.22, -9.57, 29.97], [4.68, -9.61, 30.1], [4.33, -7.66, 51.08], [6.48, -7.23, 50.27], [6.33, -5.05, 49.34], [6.05, -8.76, 47.08], [4.86, -5.77, 46.22], [8.03, -6.15, 45.34], [4.35, -7.44, 43.23], [6.53, -7.06, 42.37], [6.35, -4.86, 41.48], [6.02, -8.73, 39.37], [4.86, -5.77, 38.51], [8.03, -6.15, 37.63], [4.35, -7.44, 35.52], [6.53, -7.04, 34.68], [0.34, -12.54, 33.78], [5.89, -8.54, 31.84], [4.09, -6.02, 30.06], [1.72, -13.54, 30.13]], "relaxed_positions_A": [[6.01, -10.58, 6.52], [8.01, -8.34, 7.54], [4.05, -8.28, 7.5], [4.01, -14.7, 8.61], [-2.0, -6.94, 8.66], [-4.04, -5.16, 9.33], [0.02, -5.22, 9.39], [-1.96, -2.73, 10.08], [3.97, -10.41, 10.05], [0.01, -0.22, 11.1], [6.02, -7.92, 11.11], [-4.02, -6.19, 11.94], [0.0, -6.21, 11.95], [-2.01, -4.59, 12.89], [4.02, -12.28, 12.89], [0.0, -2.1, 13.69], [6.03, -9.8, 13.69], [-4.02, -7.31, 14.48], [0.0, -7.31, 14.48], [-2.01, -5.69, 15.41], [4.02, -13.38, 15.41], [0.0, -4.06, 16.34], [6.03, -11.76, 16.34], [4.02, -9.27, 17.13], [8.04, -9.27, 17.13], [-2.01, -6.78, 17.93], [4.02, -14.48, 17.93], [0.0, -5.16, 18.85], [-4.02, -5.16, 18.85], [4.02, -11.23, 19.78], [-2.01, -3.54, 19.78], [6.03, -8.74, 20.57], [0.0, -1.05, 20.57], [0.0, -6.26, 21.37], [-4.02, -6.26, 21.37], [4.03, -12.34, 22.28], [-2.01, -4.65, 22.29], [6.04, -10.65, 23.16], [-0.02, -2.97, 23.16], [8.1, -8.17, 24.22], [3.97, -8.14, 24.22], [4.03, -13.36, 24.81], [-2.01, -5.7, 24.85], [6.03, -11.64, 25.58], [0.0, -3.91, 25.61], [-2.03, -2.67, 26.77], [4.05, -10.29, 26.69], [-2.06, -7.84, 27.55], [-2.04, -10.58, 6.52], [-0.03, -8.34, 7.54], [-3.99, -8.28, 7.5], [2.0, -7.01, 8.61], [6.04, -6.94, 8.66], [4.01, -5.16, 9.33], [2.03, -12.91, 9.39], [0.05, -10.42, 10.08], [1.96, -2.71, 10.05], [2.02, -7.91, 11.1], [-2.02, -7.92, 11.11], [4.02, -6.19, 11.94], [8.05, -6.21, 11.95], [0.0, -12.28, 12.89], [2.01, -4.59, 12.89], [2.01, -9.8, 13.69], [-2.01, -9.8, 13.69], [4.02, -7.31, 14.48], [8.04, -7.31, 14.48], [6.03, -5.69, 15.41], [2.01, -5.69, 15.41], [2.01, -11.76, 16.34], [4.02, -4.06, 16.34], [2.01, -1.58, 17.13], [0.0, -9.27, 17.13], [6.03, -6.78, 17.93], [2.01, -6.78, 17.93], [2.01, -12.85, 18.85], [4.02, -5.16, 18.85], [2.01, -3.54, 19.78], [0.0, -11.23, 19.78], [-2.01, -8.74, 20.57], [2.01, -8.74, 20.57], [8.04, -6.26, 21.37], [4.02, -6.26, 21.37], [2.01, -4.64, 22.29], [6.03, -4.66, 22.3], [-2.01, -10.67, 23.14], [2.01, -10.66, 23.15], [0.04, -8.13, 24.11], [-4.07, -8.14, 24.1], [1.98, -5.66, 24.84], [6.04, -5.68, 24.91], [3.94, -3.94, 25.6], [2.07, -11.62, 25.58], [0.01, -10.2, 26.56], [2.0, -2.49, 26.58], [6.15, -7.87, 27.62], [-2.06, -8.91, 50.98], [0.09, -8.47, 50.17], [-0.06, -6.3, 49.24], [-0.35, -10.01, 46.98], [-1.54, -7.02, 46.13], [1.64, -7.39, 45.24], [-2.05, -8.69, 43.13], [0.14, -8.3, 42.27], [-0.04, -6.11, 41.38], [-0.37, -9.97, 39.27], [-1.54, -7.02, 38.41], [1.64, -7.39, 37.53], [-2.05, -8.69, 35.42], [0.1, -8.29, 34.49], [-0.01, -6.07, 33.65], [-0.99, -10.3, 30.02], [-1.64, -6.74, 30.74], [1.4, -7.92, 28.34], [0.95, -5.06, 50.98], [3.11, -4.63, 50.17], [2.95, -2.45, 49.24], [2.67, -6.16, 46.98], [1.48, -3.18, 46.13], [4.65, -3.55, 45.24], [0.97, -4.85, 43.13], [3.15, -4.46, 42.27], [2.98, -2.26, 41.38], [2.64, -6.13, 39.27], [1.48, -3.18, 38.41], [4.65, -3.55, 37.53], [0.97, -4.85, 35.42], [3.13, -4.46, 34.51], [-3.02, -9.95, 33.65], [1.81, -6.04, 29.7], [1.39, -2.73, 30.09], [5.05, -4.42, 28.43], [4.64, -14.04, 50.98], [-3.26, -5.91, 50.17], [6.64, -11.43, 49.24], [-3.7, -7.44, 46.98], [5.16, -12.15, 46.13], [-1.72, -4.83, 45.24], [4.65, -13.82, 43.13], [-3.22, -5.74, 42.27], [6.66, -11.24, 41.38], [-3.73, -7.41, 39.27], [5.16, -12.15, 38.41], [-1.72, -4.83, 37.53], [4.65, -13.82, 35.42], [-3.19, -5.76, 34.57], [6.71, -11.25, 33.66], [-3.83, -7.12, 31.57], [5.04, -11.88, 30.6], [-1.68, -4.61, 29.69], [7.66, -10.19, 50.98], [-0.25, -2.06, 50.17], [9.66, -7.58, 49.24], [-0.69, -3.6, 46.98], [8.18, -8.3, 46.13], [1.3, -0.98, 45.24], [7.67, -9.97, 43.13], [-0.2, -1.89, 42.27], [9.68, -7.39, 41.38], [-0.71, -3.56, 39.27], [8.18, -8.3, 38.41], [1.3, -0.98, 37.53], [7.67, -9.97, 35.42], [-0.2, -1.9, 34.56], [3.64, -15.07, 33.68], [-0.5, -3.33, 31.35], [8.01, -8.13, 30.76], [-4.92, -8.12, 29.71], [1.29, -11.47, 50.98], [3.44, -11.04, 50.17], [3.29, -8.86, 49.24], [3.0, -12.57, 46.98], [1.81, -9.59, 46.13], [4.99, -9.96, 45.24], [1.3, -11.26, 43.13], [3.49, -10.87, 42.27], [3.31, -8.67, 41.38], [2.98, -12.54, 39.27], [1.81, -9.59, 38.41], [4.99, -9.96, 37.53], [1.3, -11.26, 35.42], [3.49, -10.84, 34.59], [3.29, -8.65, 33.69], [3.01, -12.37, 31.72], [1.22, -9.63, 30.0], [4.69, -9.61, 30.07], [4.3, -7.63, 50.98], [6.46, -7.19, 50.17], [6.31, -5.02, 49.24], [6.02, -8.73, 46.98], [4.83, -5.74, 46.13], [8.0, -6.11, 45.24], [4.32, -7.41, 43.13], [6.51, -7.02, 42.27], [6.33, -4.83, 41.38], [6.0, -8.69, 39.27], [4.83, -5.74, 38.41], [8.0, -6.11, 37.53], [4.32, -7.41, 35.42], [6.51, -7.01, 34.6], [0.31, -12.51, 33.68], [5.92, -8.56, 31.81], [4.13, -6.01, 30.07], [1.74, -13.54, 30.12]], "largest_force_eV_per_A": 0.047}, "notes_on_the_results": {"warnings": ["RbHoS₂'s bare levels, and so the dipole, are those of its partly filled plane, and may be far from a real surface's. So may the line-up, where the crystals hardly bond.", "The joined cell has rearranged, moving an atom of Se in Se by 2.0 Å, and another search could end elsewhere."]}, "run_times": ["structure search with the learned potential PET-MAD and D3 (204 atoms): 323 s on 16 vCPUs (AMD EPYC).", "r²SCAN+rVV10 potentials and edges of a bulk crystal in our DFT code, 2 runs (3 to 4 atoms): 5 to 14 s each on 16 vCPUs (AMD EPYC, Intel Xeon).", "HSE06 band edges of a bulk crystal in our DFT code (4 atoms): 28 s on 16 vCPUs (Intel Xeon).", "HSE06 band edges of a bulk crystal in our DFT code (3 atoms): 12 s on 16 vCPUs (AMD EPYC).", "r²SCAN+rVV10 relaxation of a slab in our DFT code, 3 runs (96 to 204 atoms): 103 to 1,086 s each on 16 vCPUs (Intel Xeon).", "r²SCAN+rVV10 single point of a slab in our DFT code, 3 runs (96 to 204 atoms): 42 to 590 s each on 16 vCPUs (AMD EPYC, Intel Xeon)."]}